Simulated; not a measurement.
{"formula": "La2MnIr3", "space_group": "R-3m", "property": "plasma frequency and Fermi velocity", "method": {"name": "r²SCAN", "program": "The DFT code and BoltzTraP2 26.3.1", "known_error": "In our tests on 28 metals, its plasma frequencies missed the measured ones by 13% in the median and were mostly too high, most of all in the magnets Fe and FeSn, at 1.7 and 2.6 times the measured."}, "notes": ["BoltzTraP2 interpolated the bands from 1947 irreducible k-points. The sums over the Fermi surface are at 300 K, without spin–orbit coupling, averaged over magnetic domains. The plasma frequency is Drude's, unscreened. All electrons are taken to have one mean free path λ, which isn't calculated. Correlations that make electrons heavier are left out.", "These are the figures of the magnetic order that is given, and can change much with that order.", "The remaining notes are on the crystal's structure and ground state.", "r²SCAN can give a metal moments that are too large, or that the real one lacks, and can choose the wrong order."], "caution": "The crystal's structure or ground state is in some doubt; see the notes after the results.", "structure": {"cell": {"a": 5.659, "c": 12.402}, "sites": [["La", "6c", 0, 0, 0.3731], ["Mn", "3a", 0, 0, 0], ["Ir", "9d", 0.5, 0, 0.5]], "relaxed_in": "r²SCAN", "starting_structure": "a guess, made by putting other elements into another crystal's structure, and relaxing or resizing it with learned potentials"}, "values": {"plasma_frequency_eV": 2.94, "rms_fermi_velocity_1e5_m_per_s": 3.14, "resistivity_times_mean_free_path_1e-16_ohm_m2": 19.7, "lowest_plasma_frequency_eV": 2.8, "highest_plasma_frequency_eV": 3.2, "resistivity_times_mean_free_path_along_best_axis_1e-16_ohm_m2": 17.9, "resistivity_times_mean_free_path_along_worst_axis_1e-16_ohm_m2": 20.8}, "ground_state": {"method": "r²SCAN", "program": "dft", "energy_above_hull_meV_per_atom": 0, "magnetic_order": "antiferromagnetic"}, "notes_on_the_results": {"notes": ["The plasma frequency is 2.80 eV in the ab plane and 3.20 along c, with a root mean square of 2.94. On their own k-mesh, these sums have 0.64 states per eV and atom at the Fermi level.", "The resistivity times λ is 20.8 × 10⁻¹⁶ Ω m² in the ab plane and 17.9 along c, with a harmonic mean of 19.7.", "The remaining notes are on the crystal's structure and ground state.", "In its magnetic order, a distortion strains the crystal by up to 0.3%, which is averaged out in the structure that is given."]}, "run_times": {"this_property": ["r²SCAN single point with band energies, 11 runs (12 atoms, 392 k-points, spin-polarised): from 40 s (bands at 100 k-points) to 97 s (bands at 487 k-points) on 16 vCPUs (AMD EPYC), summing to 15 min.", "BoltzTraP2, band interpolation and Boltzmann transport, 4 runs (12 atoms, 12 bands): from 3 s (100 irreducible k-points) to 20 s (1,947 irreducible k-points) on 4 vCPUs (Intel Xeon), summing to 31 s.", "Together these used 3.9 vCPU-hours."]}}